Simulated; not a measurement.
{"material": "F-43m ScPtSb(110) on Fd-3m Si(110)", "family": "junctions of semiconductors and insulators", "design": {"substrate": "Si", "film": "ScPtSb", "fit": 1}, "method": "One abrupt interface between two stoichiometric slabs in vacuum, at 0 K, with the film strained to the substrate. Indices are on the axes of each space group's standard setting. Each crystal was relaxed beforehand in r²SCAN+rVV10 in VASP. The learned potential PET-MAD ranked its faces and endings, and with D3 chose the arrangement, and but for magnetic metals and some other magnets set the film's thinning and inner displacements and each slab's far face, which DFT holds as they are. r²SCAN+rVV10 in our DFT code (PAW, 480 eV, dipole correction) relaxed up to 6 Å on each side of the interface, and the same atoms of each slab alone, for up to three pairs of endings. The values are those of the pair with the highest work of separation less the cost of its two cuts, which is the potential's less what the bare slabs gain in DFT. Band edges are those of the unstrained bulk crystals in HSE06, plus any spin–orbit shift from r²SCAN in VASP, lined up by the atoms' potentials in each slab's middle, and followed to the interface along any field there.", "check_against_measurements": {"summary": "The valence offsets were compared with published measurements on 103 pairs, whatever face was measured, and the conduction offsets on 40, many of them derived from measured gaps. They were 0.91 and 0.93 eV off (root mean square). Half of the valence offsets were within 0.38 eV, but 19 missed by over 1 eV, and the worst by 3.9 eV. Sorted afterwards, those with a face that is said to be made neutral by a partly filled plane, or with a warning of a field, did no better than predicting no change, and those with a gap of over 6 eV were about 1.2 eV off. The work and the dipole are unchecked. About a fifth of the library was added after this comparison: most of its magnets, ordered alloys and semimetals, every crystal of over 24 atoms, and those with Pr, Nd or a noble gas.", "properties": {"valence offset": {"bar": "missed, with a mean error in a change of 0.92 eV, against a bar of 0.35 and 1.76 for predicting no change", "least_change_taken_as_resolved": "0.95 eV"}, "conduction offset": {"bar": "missed, with a mean error in a change of 0.70 eV, against a bar of 0.35 and 1.42 for predicting no change", "least_change_taken_as_resolved": "0.95 eV"}}}, "known_limit": "Our DFT code often warns that a k-mesh, which is shifted off Γ, lacks the crystal's symmetry. For 107 bulk crystals with that warning, the HSE06 gaps were within 0.1 eV of VASP's. Its effect on the slabs is untested.", "warnings": ["Nothing tests how far the two crystals would react in time, or whether this interface could be grown. Other faces, endings or oxygen contents can give very different values."], "caution": "Some of these results are doubtful; see the notes after them.", "substrate": {"formula": "Si", "space_group": "Fd-3m", "lattice_lengths_A": [5.431, 5.431, 5.431], "face": "(110)", "cells_in_the_ending": 1, "outer_planes_before_relaxing": "Si₂, Si₂ at 1.9 Å", "hse06_gap_eV": 1.12, "r2scan_rvv10_gap_without_spin_orbit_coupling_eV": 0.72, "spin_orbit_coupling_included": false, "bare_ionisation_energy_eV": 5.53, "bare_electron_affinity_eV": 4.41}, "film": {"formula": "ScPtSb", "space_group": "F-43m", "lattice_lengths_A": [6.338, 6.338, 6.338], "face": "(110)", "cells_in_the_ending": 1, "outer_planes_before_relaxing": "ScPtSb, ScPtSb at 2.2 Å", "on_the_relaxed_bare_face": "each element's outermost atom lies at a depth of 0.0 Å for Sb, 0.3 Å for Sc and 0.4 Å for Pt", "note": "The lattice lengths are the unstrained crystal's, and the bare levels the strained film's.", "hse06_gap_eV": 0.78, "r2scan_rvv10_gap_without_spin_orbit_coupling_eV": 0.75, "spin_orbit_coupling_included": true, "bare_ionisation_energy_eV": 3.97, "bare_electron_affinity_eV": 3.19}, "fit": "3 cells of ScPtSb(110) on 4 of Si(110), with [1-1-2] along [1-10], in 83.4 Å² and 194 atoms; the film is strained by −1.1% and −1.1% in the plane and +0.9% along its normal", "values": {"valence_offset_eV": 0.68, "conduction_offset_eV": 0.34, "work_of_separation_J_per_m2": 2.13, "shortest_distance_across_A": 2.38, "interface_dipole_eV": -0.88, "alignment": "staggered (type II), with the lower conduction edge in Si and the higher valence edge in ScPtSb"}, "standard_errors": {}, "definitions": {"valence_offset_eV": "The film's valence edge less the substrate's.", "conduction_offset_eV": "The film's conduction edge less the substrate's.", "work_of_separation_J_per_m2": "The energy to part the interface into two relaxed slabs, with the film still strained.", "shortest_distance_across_A": "The shortest distance between an atom of the substrate and one of the film.", "interface_dipole_eV": "How far joining raises the film's levels against the substrate's, from where a common vacuum level puts them."}, "search": ["the learned potential PET-MAD, with D3's dispersion, relaxed 32 placings, and has a work of separation of 2.20 J/m² for this one", "Si ends, before relaxing and in one cell of its face, in Si₂, Si₂ at 1.9 Å", "ScPtSb ends, before relaxing and in one cell of its face, in ScPtSb, ScPtSb at 2.2 Å", "the far face of Si, away from the interface, is capped with hydrogen, which the count of atoms includes"], "other_endings": [], "bonding": "shortest distance across 2.38 Å (Pt–Si, the film's atom first); contacts within 1.17 times their covalent radii and 0.7 Å of both atoms' shortest: Pt–Si 4.8 per nm² at 2.38–2.52 Å, Sc–Si 8.4 per nm² at 2.61–3.07 Å, Sb–Si 3.6 per nm² at 2.66–2.81 Å", "structure": {"cell_A": [[7.681, 0.0, 0.0], [0.0, 10.862, 0.0], [0.0, 0.0, 60.48]], "symbols": "Si Si Si Si Si Si Si Si Si Si Si Si Si Si Si Si Si Si Si Si Si Si Si Si H H Si Si Si Si Si Si Si Si Si Si Si Si Si Si Si Si Si Si Si Si Si Si Si Si H H Si Si Si Si Si Si Si Si Si Si Si Si Si Si Si Si Si Si Si Si Si Si Si Si H H Si Si Si Si Si Si Si Si Si Si Si Si Si Si Si Si Si Si Si Si Si Si Si Si H H Sc Pt Sb Sc Pt Sb Sc Pt Sb Sc Pt Sb Sc Pt Sb Sc Pt Sb Sc Pt Sb Sc Pt Sb Sc Pt Sb Sc Pt Sb Sc Pt Sb Sc Pt Sb Sc Pt Sb Sc Pt Sb Sc Pt Sb Sc Pt Sb Sc Pt Sb Sc Pt Sb Sc Pt Sb Sc Pt Sb Sc Pt Sb Sc Pt Sb Sc Pt Sb Sc Pt Sb Sc Pt Sb Sc Pt Sb Sc Pt Sb Sc Pt Sb Sc Pt Sb Sc Pt Sb", "substrate_atoms": 104, "positions_from_the_learned_potential_A": [[0.01, 1.35, 8.94], [1.93, 0.02, 8.94], [1.93, 4.08, 10.84], [0.01, 2.72, 10.84], [0.0, 1.36, 12.75], [1.92, 0.0, 12.76], [1.92, 4.07, 14.67], [0.0, 2.72, 14.67], [0.0, 1.36, 16.59], [1.92, 0.0, 16.59], [1.92, 4.07, 18.51], [0.0, 2.72, 18.51], [0.0, 1.36, 20.43], [1.92, 0.0, 20.43], [1.92, 4.07, 22.35], [0.0, 2.72, 22.35], [0.0, 1.36, 24.27], [1.92, 0.0, 24.27], [1.91, 4.02, 26.16], [7.66, 2.67, 26.22], [0.01, 1.39, 28.24], [1.87, 10.82, 28.25], [2.26, 4.28, 29.95], [0.29, 2.95, 30.04], [0.01, 2.22, 7.73], [1.93, 10.01, 7.73], [0.01, 6.79, 8.94], [1.93, 5.45, 8.94], [1.93, 9.51, 10.84], [0.01, 8.15, 10.84], [0.0, 6.79, 12.75], [1.92, 5.44, 12.76], [1.92, 9.5, 14.67], [0.0, 8.15, 14.67], [0.0, 6.79, 16.59], [1.92, 5.43, 16.59], [1.92, 9.5, 18.51], [0.0, 8.15, 18.51], [0.0, 6.79, 20.43], [1.92, 5.43, 20.43], [1.92, 9.5, 22.35], [0.0, 8.15, 22.35], [0.0, 6.79, 24.27], [1.92, 5.43, 24.27], [1.95, 9.57, 26.22], [0.02, 8.23, 26.11], [7.66, 6.71, 27.84], [1.95, 5.47, 27.98], [1.55, 9.27, 30.05], [7.28, 7.69, 29.86], [0.01, 7.65, 7.73], [1.93, 4.58, 7.73], [3.85, 1.35, 8.94], [5.77, 0.02, 8.94], [5.77, 4.08, 10.84], [3.85, 2.72, 10.84], [3.84, 1.36, 12.75], [5.76, 0.0, 12.76], [5.76, 4.07, 14.67], [3.84, 2.72, 14.67], [3.84, 1.36, 16.59], [5.76, 0.0, 16.59], [5.76, 4.07, 18.51], [3.84, 2.72, 18.51], [3.84, 1.36, 20.43], [5.76, 0.0, 20.43], [5.76, 4.07, 22.35], [3.84, 2.72, 22.35], [3.84, 1.36, 24.27], [5.76, 0.0, 24.27], [5.71, 3.97, 26.12], [3.8, 2.63, 26.23], [3.84, 1.36, 28.24], [5.75, 0.01, 28.24], [6.08, 4.45, 29.95], [4.13, 2.86, 30.07], [3.85, 2.22, 7.73], [5.77, 10.01, 7.73], [3.85, 6.79, 8.94], [5.77, 5.45, 8.94], [5.77, 9.51, 10.84], [3.85, 8.15, 10.84], [3.84, 6.79, 12.75], [5.76, 5.44, 12.76], [5.76, 9.5, 14.67], [3.84, 8.15, 14.67], [3.84, 6.79, 16.59], [5.76, 5.43, 16.59], [5.76, 9.5, 18.51], [3.84, 8.15, 18.51], [3.84, 6.79, 20.43], [5.76, 5.43, 20.43], [5.76, 9.5, 22.35], [3.84, 8.15, 22.35], [3.84, 6.79, 24.27], [5.76, 5.43, 24.27], [5.78, 9.57, 26.23], [3.86, 8.21, 26.17], [3.83, 6.82, 28.03], [5.75, 5.45, 27.89], [5.47, 9.22, 29.94], [3.5, 7.92, 30.08], [3.85, 7.65, 7.73], [5.77, 4.58, 7.73], [4.91, 7.12, 52.48], [2.33, 6.23, 52.39], [2.31, 8.96, 52.75], [1.12, 7.09, 50.32], [6.24, 6.18, 50.3], [3.69, 5.27, 50.29], [4.97, 7.08, 48.04], [2.4, 6.17, 48.05], [2.39, 8.9, 48.04], [1.13, 7.08, 45.78], [6.24, 6.17, 45.78], [3.67, 5.28, 45.78], [4.97, 7.08, 43.52], [2.4, 6.17, 43.52], [2.39, 8.9, 43.52], [1.13, 7.08, 41.26], [6.24, 6.17, 41.26], [3.67, 5.28, 41.26], [4.97, 7.08, 39.0], [2.4, 6.17, 39.0], [2.39, 8.9, 39.0], [1.13, 7.06, 36.72], [6.24, 6.17, 36.71], [3.67, 5.29, 36.71], [5.01, 7.02, 34.39], [2.41, 6.18, 34.4], [2.4, 8.9, 34.51], [1.37, 7.16, 32.01], [6.38, 6.23, 31.67], [3.65, 5.25, 32.17], [7.47, 10.74, 52.48], [4.89, 9.85, 52.39], [4.87, 1.72, 52.75], [3.68, 10.71, 50.32], [1.11, 9.8, 50.3], [6.25, 8.89, 50.29], [7.53, 10.7, 48.04], [4.96, 9.79, 48.05], [4.95, 1.66, 48.04], [3.69, 10.7, 45.78], [1.12, 9.79, 45.78], [6.23, 8.9, 45.78], [7.53, 10.7, 43.52], [4.96, 9.79, 43.52], [4.95, 1.66, 43.52], [3.69, 10.7, 41.26], [1.12, 9.79, 41.26], [6.23, 8.9, 41.26], [7.53, 10.7, 39.0], [4.96, 9.79, 39.0], [4.95, 1.66, 39.0], [3.68, 10.69, 36.77], [1.12, 9.79, 36.76], [6.23, 8.88, 36.75], [7.52, 10.75, 34.58], [4.94, 9.77, 34.51], [4.95, 1.62, 34.56], [3.74, 10.58, 32.11], [1.2, 9.88, 32.33], [6.36, 8.93, 32.42], [2.35, 3.5, 52.48], [7.45, 2.61, 52.39], [7.43, 5.34, 52.75], [6.24, 3.46, 50.32], [3.67, 2.56, 50.3], [1.13, 1.65, 50.29], [2.41, 3.45, 48.04], [7.52, 2.55, 48.05], [7.51, 5.28, 48.04], [6.25, 3.45, 45.78], [3.68, 2.55, 45.78], [1.11, 1.66, 45.78], [2.41, 3.45, 43.52], [7.52, 2.55, 43.52], [7.51, 5.28, 43.52], [6.25, 3.45, 41.26], [3.68, 2.55, 41.26], [1.11, 1.66, 41.26], [2.41, 3.45, 39.0], [7.52, 2.55, 39.0], [7.51, 5.28, 39.0], [6.24, 3.48, 36.77], [3.67, 2.57, 36.77], [1.12, 1.66, 36.76], [2.4, 3.46, 34.53], [7.51, 2.59, 34.54], [7.5, 5.32, 34.36], [6.17, 3.43, 32.35], [3.7, 2.38, 32.35], [1.09, 1.69, 32.27]], "relaxed_positions_A": [[0.01, 1.35, 8.94], [1.93, 0.02, 8.94], [1.93, 4.08, 10.84], [0.01, 2.72, 10.84], [0.0, 1.36, 12.75], [1.92, 0.0, 12.76], [1.92, 4.07, 14.67], [0.0, 2.72, 14.67], [0.0, 1.36, 16.59], [1.92, 0.0, 16.59], [1.92, 4.07, 18.51], [0.0, 2.72, 18.51], [0.0, 1.36, 20.43], [1.92, 0.0, 20.43], [1.92, 4.07, 22.35], [0.0, 2.72, 22.35], [0.0, 1.36, 24.27], [1.92, 0.0, 24.27], [1.91, 4.02, 26.17], [7.66, 2.68, 26.22], [0.03, 1.42, 28.24], [1.86, 10.82, 28.25], [2.29, 4.26, 29.96], [0.3, 2.96, 30.07], [0.01, 2.22, 7.73], [1.93, 10.01, 7.73], [0.01, 6.79, 8.94], [1.93, 5.45, 8.94], [1.93, 9.51, 10.84], [0.01, 8.15, 10.84], [0.0, 6.79, 12.75], [1.92, 5.44, 12.76], [1.92, 9.5, 14.67], [0.0, 8.15, 14.67], [0.0, 6.79, 16.59], [1.92, 5.43, 16.59], [1.92, 9.5, 18.51], [0.0, 8.15, 18.51], [0.0, 6.79, 20.43], [1.92, 5.43, 20.43], [1.92, 9.5, 22.35], [0.0, 8.15, 22.35], [0.0, 6.79, 24.27], [1.92, 5.43, 24.27], [1.95, 9.57, 26.23], [0.03, 8.23, 26.13], [7.65, 6.71, 27.86], [1.95, 5.48, 28.0], [1.53, 9.29, 30.07], [7.27, 7.69, 29.89], [0.01, 7.65, 7.73], [1.93, 4.58, 7.73], [3.85, 1.35, 8.94], [5.77, 0.02, 8.94], [5.77, 4.08, 10.84], [3.85, 2.72, 10.84], [3.84, 1.36, 12.75], [5.76, 0.0, 12.76], [5.76, 4.07, 14.67], [3.84, 2.72, 14.67], [3.84, 1.36, 16.59], [5.76, 0.0, 16.59], [5.76, 4.07, 18.51], [3.84, 2.72, 18.51], [3.84, 1.36, 20.43], [5.76, 0.0, 20.43], [5.76, 4.07, 22.35], [3.84, 2.72, 22.35], [3.84, 1.36, 24.27], [5.76, 0.0, 24.27], [5.7, 3.97, 26.13], [3.79, 2.62, 26.23], [3.85, 1.35, 28.25], [5.77, 0.02, 28.24], [6.1, 4.48, 29.97], [4.17, 2.84, 30.09], [3.85, 2.22, 7.73], [5.77, 10.01, 7.73], [3.85, 6.79, 8.94], [5.77, 5.45, 8.94], [5.77, 9.51, 10.84], [3.85, 8.15, 10.84], [3.84, 6.79, 12.75], [5.76, 5.44, 12.76], [5.76, 9.5, 14.67], [3.84, 8.15, 14.67], [3.84, 6.79, 16.59], [5.76, 5.43, 16.59], [5.76, 9.5, 18.51], [3.84, 8.15, 18.51], [3.84, 6.79, 20.43], [5.76, 5.43, 20.43], [5.76, 9.5, 22.35], [3.84, 8.15, 22.35], [3.84, 6.79, 24.27], [5.76, 5.43, 24.27], [5.79, 9.57, 26.24], [3.87, 8.2, 26.17], [3.83, 6.85, 28.06], [5.73, 5.44, 27.9], [5.49, 9.23, 29.96], [3.48, 7.96, 30.11], [3.85, 7.65, 7.73], [5.77, 4.58, 7.73], [4.91, 7.13, 52.5], [2.33, 6.24, 52.41], [2.31, 8.97, 52.78], [1.12, 7.1, 50.34], [6.23, 6.19, 50.32], [3.69, 5.28, 50.31], [4.97, 7.09, 48.07], [2.4, 6.19, 48.07], [2.39, 8.91, 48.07], [1.13, 7.09, 45.8], [6.24, 6.19, 45.81], [3.67, 5.29, 45.8], [4.97, 7.09, 43.54], [2.4, 6.19, 43.54], [2.39, 8.91, 43.54], [1.13, 7.09, 41.28], [6.24, 6.19, 41.28], [3.67, 5.29, 41.28], [4.97, 7.09, 39.02], [2.4, 6.19, 39.02], [2.39, 8.91, 39.02], [1.13, 7.07, 36.73], [6.24, 6.19, 36.72], [3.67, 5.3, 36.74], [4.99, 7.04, 34.4], [2.42, 6.19, 34.46], [2.41, 8.92, 34.54], [1.45, 7.2, 32.01], [6.44, 6.21, 31.75], [3.66, 5.18, 32.23], [7.47, 10.75, 52.5], [4.89, 9.86, 52.41], [4.87, 1.73, 52.78], [3.68, 10.72, 50.34], [1.11, 9.81, 50.32], [6.25, 8.9, 50.31], [7.53, 10.71, 48.07], [4.96, 9.81, 48.07], [4.95, 1.67, 48.07], [3.69, 10.71, 45.8], [1.12, 9.81, 45.81], [6.23, 8.91, 45.8], [7.53, 10.71, 43.54], [4.96, 9.81, 43.54], [4.95, 1.67, 43.54], [3.69, 10.71, 41.28], [1.12, 9.81, 41.28], [6.23, 8.91, 41.28], [7.53, 10.71, 39.02], [4.96, 9.81, 39.02], [4.95, 1.67, 39.02], [3.69, 10.7, 36.78], [1.13, 9.8, 36.79], [6.23, 8.89, 36.77], [7.54, 10.76, 34.59], [4.96, 9.76, 34.54], [4.94, 1.6, 34.58], [3.75, 10.57, 32.1], [1.22, 9.89, 32.38], [6.4, 8.94, 32.44], [2.35, 3.51, 52.5], [7.45, 2.62, 52.41], [7.43, 5.35, 52.78], [6.24, 3.48, 50.34], [3.67, 2.57, 50.32], [1.13, 1.66, 50.31], [2.41, 3.47, 48.07], [7.52, 2.57, 48.07], [7.51, 5.29, 48.07], [6.25, 3.47, 45.8], [3.68, 2.57, 45.81], [1.11, 1.67, 45.8], [2.41, 3.47, 43.54], [7.52, 2.57, 43.54], [7.51, 5.29, 43.54], [6.25, 3.47, 41.28], [3.68, 2.57, 41.28], [1.11, 1.67, 41.28], [2.41, 3.47, 39.02], [7.52, 2.57, 39.02], [7.51, 5.29, 39.02], [6.24, 3.49, 36.77], [3.68, 2.57, 36.79], [1.12, 1.67, 36.79], [2.4, 3.45, 34.54], [7.5, 2.6, 34.56], [7.51, 5.34, 34.36], [6.18, 3.39, 32.34], [3.72, 2.35, 32.37], [1.12, 1.67, 32.32]], "largest_force_eV_per_A": 0.018}, "notes_on_the_results": {"warnings": ["Alone, the slab of Si has states deep in its gap, as a face that isn't fully reconstructed does. Its bare levels, the dipole and the work may therefore be far from a real surface's, and so may the line-up where the crystals hardly bond.", "Alone, the slab of ScPtSb has states deep in its gap, as a face that isn't fully reconstructed does. Its bare levels, the dipole and the work may therefore be far from a real surface's, and so may the line-up where the crystals hardly bond."]}, "run_times": ["structure search with the learned potential PET-MAD and D3 (194 atoms): 375 s on 16 vCPUs (AMD EPYC).", "r²SCAN+rVV10 potentials and edges of a bulk crystal in our DFT code, 2 runs (2 to 3 atoms): 5 s each on 16 vCPUs (AMD EPYC, Intel Xeon).", "HSE06 band edges of a bulk crystal in our DFT code, 2 runs (2 to 3 atoms): 6 to 10 s each on 16 vCPUs (AMD EPYC, Intel Xeon).", "r²SCAN+rVV10 relaxation of a slab in our DFT code, 3 runs (90 to 194 atoms): 64 to 459 s each on 16 vCPUs (AMD EPYC).", "r²SCAN+rVV10 single point of a slab in our DFT code, 3 runs (90 to 194 atoms): 49 to 285 s each on 16 vCPUs (AMD EPYC, Intel Xeon)."]}